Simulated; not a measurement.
{"property": "local vibrational modes of a defect", "host": "zinc-blende GaAs", "formula": "GaAs", "defect": "Ga on a site of As paired with an interstitial Li", "symbol": "Ga_As–Li_i", "charge": "-1", "space_group_of_the_host": "F-43m", "series": ["Local modes of an interstitial Li paired with another defect, in zinc-blende GaAs", "Local modes of Ga_As–Li_i in zinc-blende GaAs, by charge", "Local modes of Ga_As–Li_i(-1) across hosts"], "method": "Every value is calculated by DFT, and not measured, in the plane-wave PAW program VASP 6.6.1, and is in the meta-GGA r²SCAN unless it's under another method's name. The cell has 64 sites, on the lattice of r²SCAN in our DFT code, with a shifted 2×2×2 k-mesh, a cutoff of 500 eV and the PAW files As_GW, Ga_d_GW and Li_sv_GW. Its charge has a uniform background, and its forces no correction for that. Each run began with a rough one in PBEsol, from neutral atoms, whose mismatch in charge can set off a BRMIX warning there. The form and spin that it starts from were the lowest at this charge in HSE06, in a search of many sites, shapes and spins in our DFT code, on an earlier build, in which this charge is stable for some Fermi levels. That leaves out states whose carrier spreads into the host's bands. Such a search misses a lower form in about 4% of cases. r²SCAN relaxed that start, and moved the light atom (Li#1) by ±0.02 Å along three axes. The other force constants began as the perfect supercell's in r²SCAN, with guessed springs for new bonds. Those that a local mode needs were then calculated, by further moves along it, until at least 95% of it lay along calculated moves. That analysis is by our own code. To compare methods, r²SCAN, the screened hybrid HSE06 and the GGAs PBEsol and RPBE were each set to relax the defect in a cell of 64 sites with one k-point, and to move it there along the highest of those modes, up to three (only the highest of a degenerate set), allowing for a small change in their shape. All keep that one lattice. Each method's own would change its values. There is no dispersion term, spin–orbit coupling, temperature or zero-point expansion of the lattice.", "lab_check": "For modes of heavier atoms, r²SCAN passed a check against 45 measured lines in semiconductors, with none in an oxide. It found no mode for one. Its harmonic values of the rest were 2.0% off on average and 9% at worst, and its changes between defects in one host were 8% off, with the right sign in 269 of the 270 that were over 3%. HSE06 was about 2% off, and PBEsol and RPBE 3 to 4% too low. Over both H and heavier atoms, 45 isotope shifts were 4.6% off. Most of the measured lines were read in abstracts, reviews and tables, and no mode in a gap of the host's bands was among them.", "known_error": "No larger cell was tried in this host. In silicon, a cell of this size with this k-mesh mostly gave wavenumbers up to 3% lower than one of 216 sites, and another structure for H beside Pt or Ag. Harder PAW files at 950 eV changed 115 defects' modes by 0.5% on average and 7% at most. Moving every atom changed three defects' by at most 0.2%. A mode near a band's edge can count as local in one cell and not in another, and one can be missed if it's weakly localised, above all in a gap, or if it lies mostly on a displaced neighbour. Under 1,000 cm⁻¹ HSE06's values, which come from its forces, are now and then rough. ", "definitions": "A local mode here lies outside the perfect crystal's phonon bands (over 1% above their top, or in a gap and 2.5% clear of them), and has at least 30% of its kinetic energy on the light atoms and their neighbours. The defect's other atoms may have modes of their own, which are given apart, and only where they were calculated and lie over 2% above the bands. The point group is that of the atoms within about 3 Å of the defect, to 0.05 Å. Modes that it makes degenerate are given as one, at their mean, since the cell's shape and its k-points can split them, and can lower the point group too. Wavenumbers are harmonic unless they're called anharmonic, and are for each element's commonest isotope. Whether a mode shows in infrared absorption or Raman scattering isn't calculated. A light atom's force constants and own wavenumbers are with every other atom held, along its three principal axes, and aren't lines of a spectrum. Its quartiles are those of the wavenumbers among which its kinetic energy along that axis is shared once all atoms move. Inside the host's bands these are rough, since they rest mostly on the perfect crystal's force constants, and are no sharp lines. A small v is a vacancy.", "structure_in_r²SCAN": {"shape": "One Ga lies on a 4-fold site of As, with 4 Ga at 2.34 to 2.40 Å and 1 Li at 2.43 Å. One Li lies between the sites, with 7 Ga at 2.43 to 2.94 Å and 3 As at 2.55 Å. Those two atoms are 2.43 Å apart.", "point_group": "C3v", "atoms_Å": {"Li#1": "0.000 0.000 0.000", "Ga#2": "-1.405 -1.406 -1.405", "As#3": "1.517 -1.379 1.517", "As#4": "1.516 1.518 -1.380", "As#5": "-1.380 1.518 1.516", "Ga#6": "0.008 -2.743 0.008", "Ga#7": "-2.744 0.006 0.007", "Ga#8": "0.007 0.007 -2.744", "Ga#9": "2.940 0.081 0.080", "Ga#10": "0.080 0.081 2.941", "Ga#11": "0.080 2.942 0.080", "Ga#12": "-2.759 -2.757 -2.759"}, "largest_force_left_eV/Å": 0.007}, "electrons_in_r²SCAN": {"net_spin_μB": 0, "least_gap_within_one_spin_at_the_k_point_eV": 1.34, "energies_of_other_net_spins_above_it_unrelaxed_with_64_sites_and_one_k_point_eV": {"2 μB": 1.35}}, "top_of_the_host's_phonon_bands_in_r²SCAN": "285 cm⁻¹, from the force constants of a perfect cell of 216 sites. Those lack the long-range field of the longest longitudinal optical waves, which may lie higher, or in a gap. Without that field a gap among the optical bands can also close, and a mode in it then isn't listed.", "local_modes": [{"r²SCAN_wavenumber_cm⁻¹": 416, "degeneracy": 1, "lies": "46% above the host's phonon bands", "motion": "It mainly stretches Ga#2–Li#1.", "shares_of_its_kinetic_energy": {"Li#1": 0.85, "Ga#2": 0.1}, "moves_for_a_longest_of_1": {"Li#1": "0.56 0.59 0.58", "Ga#2": "-0.06 -0.06 -0.06"}, "changes_of_bonds_with_those_moves": {"Li#1–Ga#2": 1.11, "Li#1–As#3": -0.37, "Li#1–As#5": -0.42, "Li#1–As#4": -0.39, "Li#1–Ga#6": 0.62, "Li#1–Ga#7": 0.58, "Li#1–Ga#8": 0.6, "Li#1–Ga#9": -0.6, "Li#1–Ga#10": -0.62, "Li#1–Ga#11": -0.64}, "direction_of_Li#1's_move": "2° from a ⟨111⟩ direction", "isotopes_in_r²SCAN": [{"change": "⁶Li in place of ⁷Li at Li#1", "wavenumber_cm⁻¹": 445, "shift_cm⁻¹": 28.9}], "by_method_with_64_sites_and_one_k_point_cm⁻¹": {"r²SCAN": 414, "HSE06": 415, "PBEsol": 410, "RPBE": 416}, "methods'_range_as_%_of_their_mean": 1.5}, {"r²SCAN_wavenumber_cm⁻¹": 356, "degeneracy": 2, "split_in_this_cell_into_cm⁻¹": [357, 355], "lies": "25% above the host's phonon bands", "shares_of_its_kinetic_energy": {"Li#1": 0.85, "As#4": 0.03, "As#3": 0.03, "As#5": 0.03}, "isotopes_in_r²SCAN": [{"change": "⁶Li in place of ⁷Li at Li#1", "wavenumber_cm⁻¹": 381, "shift_cm⁻¹": 24.7}], "by_method_with_64_sites_and_one_k_point_cm⁻¹": {"r²SCAN": 358, "HSE06": 345, "PBEsol": 345, "RPBE": 360}, "methods'_range_as_%_of_their_mean": 4.2}, {"r²SCAN_wavenumber_cm⁻¹": 297, "degeneracy": 1, "lies": "4% above the host's phonon bands, but so near them that the longest longitudinal optical waves, which the cell lacks, may reach it", "motion": "It's mostly a motion of other atoms, with under a tenth of its kinetic energy on Li#1.", "shares_of_its_kinetic_energy": {"Ga#12": 0.4, "Ga#2": 0.36, "Li#1": 0.05, "As#3": 0.03, "As#4": 0.03, "As#5": 0.02}, "moves_for_a_longest_of_1": {"Li#1": "-0.59 -0.56 -0.58", "Ga#2": "-0.47 -0.48 -0.48", "As#3": "0.11 -0.13 0.11", "As#4": "0.11 0.11 -0.13", "As#5": "-0.12 0.11 0.11", "Ga#6": "0.04 -0.01 0.04", "Ga#7": "-0.01 0.04 0.04", "Ga#12": "0.50 0.50 0.50"}, "changes_of_bonds_with_those_moves": {"Li#1–Ga#2": -0.17, "Li#1–As#3": 0.6, "Li#1–As#5": 0.56, "Li#1–As#4": 0.58, "Li#1–Ga#6": -0.54, "Li#1–Ga#7": -0.58, "Li#1–Ga#8": -0.57, "Li#1–Ga#9": 0.65, "Li#1–Ga#10": 0.64, "Li#1–Ga#11": 0.61}, "isotopes_in_r²SCAN": [{"change": "⁶Li in place of ⁷Li at Li#1", "wavenumber_cm⁻¹": 298, "shift_cm⁻¹": 1.1}], "by_method_with_64_sites_and_one_k_point_cm⁻¹": {"r²SCAN": 301, "HSE06": 302, "PBEsol": 293, "RPBE": 300}, "methods'_range_as_%_of_their_mean": 3.0}], "light_atoms_in_r²SCAN": [{"atom": "Li#1", "neighbours_Å": {"Ga#2": 2.434, "As#3": 2.55, "As#5": 2.551, "As#4": 2.551, "Ga#6": 2.743, "Ga#7": 2.744, "Ga#8": 2.744, "Ga#9": 2.943, "Ga#10": 2.943, "Ga#11": 2.944}, "principal_axes": [{"axis": "-0.55 -0.60 -0.58", "force_constant_eV/Å²": 4.06, "own_wavenumber_cm⁻¹": 397, "quartiles_cm⁻¹": [420, 420, 420]}, {"axis": "0.25 -0.78 0.57", "force_constant_eV/Å²": 2.99, "own_wavenumber_cm⁻¹": 340, "quartiles_cm⁻¹": [360, 360, 360]}, {"axis": "-0.79 0.17 0.59", "force_constant_eV/Å²": 2.94, "own_wavenumber_cm⁻¹": 337, "quartiles_cm⁻¹": [350, 350, 350]}]}], "bonds_by_method_with_64_sites_and_one_k_point_Å": {"Li#1–Ga#2": {"r²SCAN": 2.437, "HSE06": 2.434, "PBEsol": 2.443, "RPBE": 2.451}}, "host_crystal": {"primitive_cell_Å": ["2.8340 -2.8341 0.0000", "-2.8340 0.0000 -2.8340", "2.8340 2.8341 0.0000"], "supercell_matrices": {"64 sites": [[2, 4, 2], [2, 0, 2], [2, 0, -2]]}}, "run_times": ["r²SCAN relaxation, force constants and local modes, in VASP, in the small cell, on a 2×2×2 k-mesh (65 atoms): 5,596 s on 32 vCPUs (AMD EPYC).", "r²SCAN relaxation and displacements, in VASP, in the small cell (65 atoms): 1,379 s on 16 vCPUs (AMD EPYC).", "HSE06 relaxation and displacements, in VASP, in the small cell (65 atoms): 6,391 s on 32 vCPUs (AMD EPYC).", "PBEsol relaxation and displacements, in VASP, in the small cell (65 atoms): 499 s on 16 vCPUs (AMD EPYC).", "RPBE relaxation and displacements, in VASP, in the small cell (65 atoms): 541 s on 16 vCPUs (AMD EPYC).", "r²SCAN single point at another spin, in VASP, in the small cell (65 atoms): 129 s on 32 vCPUs (AMD EPYC)."]}